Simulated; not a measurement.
{"property": "local vibrational modes of a defect", "host": "4H-SiC", "formula": "SiC", "defect": "Si on a site of C paired with Ti on a site of Si", "symbol": "Si_C–Ti_Si", "charge": "+1", "space_group_of_the_host": "P6_3mc", "series": ["Local modes of Si on a site of C paired with another defect, in 4H-SiC", "Local modes of Si_C–Ti_Si in 4H-SiC, by charge", "Local modes of Si_C–Ti_Si(+1) across hosts"], "method": "Every value is calculated by DFT, and not measured, in the plane-wave PAW program VASP 6.6.1, and is in the meta-GGA r²SCAN unless it's under another method's name. The cell has 96 sites, on the lattice of r²SCAN in our DFT code, with one mean-value k-point, a cutoff of 500 eV and the PAW files C_GW_new, Si and Ti_sv_GW. Its charge has a uniform background, and its forces no correction for that. Each run began with a rough one in PBEsol, from neutral atoms, whose mismatch in charge can set off a BRMIX warning there. The form and spin that it starts from were the lowest at this charge in HSE06, in a search of many sites, shapes and spins in our DFT code, on an earlier build, in which this charge is stable for some Fermi levels. That leaves out states whose carrier spreads into the host's bands. Such a search misses a lower form in about 4% of cases. r²SCAN relaxed that start, and moved the light atom (Si#1) by ±0.02 Å along three axes. The other force constants began as the perfect supercell's in r²SCAN, with guessed springs for new bonds. Those that a local mode needs were then calculated, by further moves along it, until at least 95% of it lay along calculated moves. That analysis is by our own code. To compare methods, the screened hybrid HSE06 and the GGAs PBEsol and RPBE were each set to relax the defect in that cell, and to move one light atom there along its stiffest axis. All keep that one lattice. Each method's own would change its values. There is no dispersion term, spin–orbit coupling, temperature or zero-point expansion of the lattice.", "lab_check": "For modes of heavier atoms, r²SCAN passed a check against 45 measured lines in semiconductors, with none in an oxide. It found no mode for one. Its harmonic values of the rest were 2.0% off on average and 9% at worst, and its changes between defects in one host were 8% off, with the right sign in 269 of the 270 that were over 3%. HSE06 was about 2% off, and PBEsol and RPBE 3 to 4% too low. Over both H and heavier atoms, 45 isotope shifts were 4.6% off. Most of the measured lines were read in abstracts, reviews and tables, and no mode in a gap of the host's bands was among them.", "known_error": "In 95 defects in oxides, nitrides and other crystals with wide gaps, a cell of about twice this size changed local modes by 0.5% on average and 2.6% at most, but for one that relaxed otherwise. A 2×2×2 k-mesh changed those of about 120 defects by 0.2% on average and 3% at most. Harder PAW files at 950 eV changed 115 defects' modes by 0.5% on average and 7% at most. Moving every atom changed three defects' by at most 0.2%. A mode near a band's edge can count as local in one cell and not in another, and one can be missed if it's weakly localised, above all in a gap, or if it lies mostly on a displaced neighbour. Under 1,000 cm⁻¹ HSE06's values, which come from its forces, are now and then rough. ", "definitions": "A local mode here lies outside the perfect crystal's phonon bands (over 1% above their top, or in a gap and 2.5% clear of them), and has at least 30% of its kinetic energy on the light atoms and their neighbours. The defect's other atoms may have modes of their own, which are given apart, and only where they were calculated and lie over 2% above the bands. The point group is that of the atoms within about 3 Å of the defect, to 0.05 Å. Modes that it makes degenerate are given as one, at their mean, since the cell's shape and its k-points can split them, and can lower the point group too. Wavenumbers are harmonic unless they're called anharmonic, and are for each element's commonest isotope. Whether a mode shows in infrared absorption or Raman scattering isn't calculated. A light atom's force constants and own wavenumbers are with every other atom held, along its three principal axes, and aren't lines of a spectrum. Its quartiles are those of the wavenumbers among which its kinetic energy along that axis is shared once all atoms move. Inside the host's bands these are rough, since they rest mostly on the perfect crystal's force constants, and are no sharp lines. A small v is a vacancy.", "structure_in_r²SCAN": {"shape": "One Ti lies 0.85 Å from a 4-fold site of Si, with 4 C at 1.97 to 2.17 Å and 4 Si at 2.49 to 2.57 Å. One Si lies on a 4-fold site of C, with 3 Si at 2.19 Å and 1 Ti at 2.49 Å. Those two atoms are 2.49 Å apart.", "point_group": "C3v", "atoms_Å": {"Si#1": "0.000 0.000 0.000", "Si#2": "1.728 -0.995 0.900", "Si#3": "-1.729 -0.996 0.900", "Si#4": "0.001 1.996 0.899", "Ti#5": "-0.001 0.005 -2.486"}, "largest_force_left_eV/Å": 0.005}, "electrons_in_r²SCAN": {"net_spin_μB": 1, "moments_in_the_atoms'_spheres_μB": {"Si#1": 0.18, "Ti#5": 0.16}, "least_gap_within_one_spin_at_the_k_point_eV": 0.65, "energies_of_other_net_spins_above_it_unrelaxed_eV": {"3 μB": 2.21}}, "top_of_the_host's_phonon_bands_in_r²SCAN": "956 cm⁻¹, from the force constants of a perfect cell of 160 sites. Those lack the long-range field of the longest longitudinal optical waves, which may lie higher, or in a gap. Without that field a gap among the optical bands can also close, and a mode in it then isn't listed.", "local_modes": "In r²SCAN none was found about Si#1, whose motion is shared among the host's own modes, or only weakly localised.", "light_atoms_in_r²SCAN": [{"atom": "Si#1", "neighbours_Å": {"Si#2": 2.187, "Si#3": 2.189, "Si#4": 2.19, "Ti#5": 2.486}, "principal_axes": [{"axis": "-0.98 0.21 -0.03", "force_constant_eV/Å²": 21.9, "own_wavenumber_cm⁻¹": 462, "quartiles_cm⁻¹": [250, 410, 630]}, {"axis": "0.21 0.98 -0.03", "force_constant_eV/Å²": 21.7, "own_wavenumber_cm⁻¹": 459, "quartiles_cm⁻¹": [230, 420, 620]}, {"axis": "0.02 -0.03 -1.00", "force_constant_eV/Å²": 16.0, "own_wavenumber_cm⁻¹": 394, "quartiles_cm⁻¹": [190, 360, 510]}]}], "own_wavenumber_of_Si#1_along_its_stiffest_axis": {"by_method_cm⁻¹": {"r²SCAN": 462, "HSE06": 461, "PBEsol": 436, "RPBE": 446}, "methods'_range_as_%_of_their_mean": 5.7}, "bonds_by_method_Å": {"mean from Si#1 to Si#2, Si#3 and Si#4": {"r²SCAN": 2.188, "HSE06": 2.192, "PBEsol": 2.203, "RPBE": 2.196}}, "host_crystal": {"primitive_cell_Å": ["3.0779 0.0000 0.0000", "-1.5390 2.6655 0.0000", "0.0000 0.0000 10.0772"], "supercell_matrices": {"96 sites": [[4, 2, 0], [-2, 2, 0], [1, 2, 1]]}}, "run_times": ["r²SCAN relaxation, force constants and local modes, in VASP, in the small cell (96 atoms): 3,161 s on 16 vCPUs (Intel Xeon).", "HSE06 relaxation and displacements, in VASP, in the small cell (96 atoms): 1,741 s on 32 vCPUs (AMD EPYC).", "PBEsol relaxation and displacements, in VASP, in the small cell (96 atoms): 381 s on 16 vCPUs (Intel Xeon).", "RPBE relaxation and displacements, in VASP, in the small cell (96 atoms): 656 s on 16 vCPUs (Intel Xeon).", "r²SCAN single point at another spin, in VASP, in the small cell (96 atoms): 164 s on 16 vCPUs (AMD EPYC)."]}